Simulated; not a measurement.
{"formula": "Sr2Pd3Cu", "space_group": "R-3m", "property": "Bader charges", "method": {"name": "r²SCAN, with Bader's analysis of the density", "program": "our DFT code", "known_error": "In our tests on over 100 crystals, our DFT code's and VASP's mean charges of an element differed by 0.01 e in the median, and by about 0.3 e at most, in perchlorates, where our DFT code's match a calculation with all the electrons."}, "notes": ["A Bader charge is not an oxidation state: in a salt it's usually smaller, and in an alloy it also counts how the atoms share the space.", "Our own script averages the atoms' charges, and gives any maximum of the density on a bond between two like atoms of a non-metal or metalloid to those atoms.", "Electrons between the atoms, as in an electride, count as an atom's unless the density has a maximum there."], "caution": "The crystal's structure or ground state is in some doubt; see the notes after the results.", "structure": {"cell": {"a": 5.65, "c": 12.867}, "sites": [["Sr", "6c", 0, 0, 0.373], ["Pd", "9d", 0.5, 0, 0.5], ["Cu", "3a", 0, 0, 0]], "relaxed_in": "r²SCAN", "starting_structure": "a guess, made by putting other elements into another crystal's structure, and relaxing or resizing it with learned potentials"}, "values": {"mean_charges_e": {"Sr": 1.29, "Pd": -0.79, "Cu": -0.22}, "mean_basin_volumes_Å3": {"Sr": 17.8, "Pd": 22.2, "Cu": 16.5}}, "ground_state": {"method": "r²SCAN", "program": "our DFT code", "energy_above_hull_meV_per_atom": 0, "magnetic_order": "none"}, "notes_on_the_results": {"notes": ["The remaining notes are on the crystal's structure and ground state.", "Learned potentials relaxed some other structures of this formula and put them higher, and DFT didn't calculate them, so one may still be lower."]}, "run_times": {"this_property": ["Our DFT code, r²SCAN single point with Bader charges (6 atoms, 9×9×9 k-mesh): 19 s on 4 vCPUs (AMD EPYC)."]}}